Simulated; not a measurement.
{"formula": "BaVF7", "space_group": "P2_1/m", "property": "effective masses", "method": {"name": "r²SCAN without spin–orbit coupling or phonons, as the bare bands' conductivity masses, averaged over each edge's carriers at 300 K", "program": "The DFT code and BoltzTraP2 26.3.1"}, "notes": ["A carrier's mass is the harmonic mean over directions.", "The distance to the next band is the least at one k-point, among the states within 0.1 eV of the edge.", "A density-of-states mass gives the effective density of states at 300 K, and can lie under the conductivity mass where a band isn't parabolic.", "Values are capped at 50 mₑ. A heavier mass is only rough, and the interpolation's noise can make it far too light.", "Coordinates of k are in the reciprocal axes of the conventional cell.", "The remaining notes are on the crystal's structure and ground state.", "The gap of a halide in r²SCAN is typically 25 to 35% too narrow, by our tests."], "caution": "Some of these results are doubtful; see the notes after them.", "values": {"electron_mass_mₑ": 38, "electron_masses_by_direction_mₑ": {"at 6° from c": 20, "along b": "over 50", "at 6° from the normal to the bc plane": "over 50"}, "electron_density_of_states_mass_mₑ": 23, "effective_density_of_conduction_states_at_300_K_per_cm3": 2.7e+21, "conduction_bottom_at": "zone-boundary point k = (0, 0, 0.5)", "distance_to_the_next_conduction_band_eV": 0.0, "hole_mass_mₑ": 9.6, "hole_masses_by_direction_mₑ": {"along b": 5.7, "at 10° from [10−1]": 12, "at 24° from the normal to the bc plane": 18}, "hole_density_of_states_mass_mₑ": 8.3, "effective_density_of_valence_states_at_300_K_per_cm3": 6e+20, "valence_top_at": "Γ", "distance_to_the_next_valence_band_eV": 0.0}, "structure": {"cell": {"a": 4.858, "b": 7.386, "c": 6.846, "beta": 94.19}, "sites": [["Ba", "2e", 0.0366, 0.25, 0.3138], ["V", "2e", 0.4503, 0.25, 0.7842], ["F", "2e", 0.1606, 0.25, 0.9338], ["F", "2e", 0.5684, 0.25, 0.5229], ["F", "2e", 0.6094, 0.25, 0.0417], ["F", "4f", 0.1988, 0.082, 0.6503], ["F", "4f", 0.342, 0.5512, 0.2097]], "relaxed_in": "r²SCAN", "starting_structure": "a guess, made by putting other elements into a known structure and scaling its cell"}, "ground_state": {"method": "r²SCAN", "program": "dft", "energy_above_hull_meV_per_atom": 46, "magnetic_order": "none"}, "notes_on_the_results": {"notes": ["Electrons, whose edge lies at the zone-boundary point k = (0, 0, 0.5): 20.4 mₑ at 6° from c, 50 along b and 94 at 6° from the normal to the bc plane, with a harmonic mean of 37.6. Their density-of-states mass, with all bands and valleys, is 22.9 mₑ. At the edge's own wavevector, the next band lies 0.08 eV higher. Among the states within 0.1 eV of the edge, that vertical distance falls to zero."], "on_the_method": {"known_error": "We have no test on bands as narrow as its electrons' and holes', whose masses depend strongly on the functional, and whose real carriers often hop as small polarons."}}, "run_times": {"this_property": ["r²SCAN single point with band energies, 4 runs (18 atoms, 45 k-points): from 6 s (bands at 72 k-points) to 17 s (bands at 320 k-points) on 16 vCPUs (AMD EPYC), summing to 54 s.", "BoltzTraP2, band interpolation and Boltzmann transport (18 atoms, 10 bands, 320 irreducible k-points): 5 s on 4 vCPUs (Intel Xeon).", "Together these used 15 vCPU-minutes."]}}